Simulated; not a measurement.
{"series": "Thermal ALD on Ni(111) with O3", "what_changes": "the metal's precursor", "about": "These values are gathered from the members' own records, and the series may have further members that aren't given here. A pair of members is compared in the methods that have both. The methods disagree on it if two put it in opposite orders, each by more than any stated margin, and it's otherwise too close to tell if one is within that margin. Signs are counted likewise. A percentage is null where the mean size is within the margin. Agreement between methods doesn't show that they're right.", "quantities": [{"quantity": "the lowest temperature at which the film grows, limited or not, in K", "methods_and_checks": ["Our own mean-field simulations of thermal ALD on one face of the film, every 25 °C from 50 to 650 °C, with rate constants from plane-wave DFT: rev-vdW-DF2's structures and vibrations, and each functional's single points. Doses are 10 Pa of the precursor for 2 s and 100 Pa of each co-reactant for 10 s. optB88-vdW is close kin to rev-vdW-DF2, and RPBE has no dispersion, which can give a molecule a false barrier to landing. The model has only the film's own surface and buries free carbon only where a quantity says so, so it can miss the decomposition that ends a real window. It assumes that by-products never return, so that an uphill cycle can run, that a dose of Si or B limits itself, and that just one layer of a compound film can react in a cycle, and mixes freely. It also assumes that H and a co-reactant's own species don't crowd the precursor's, though in DFT's layers they do. Many windows rest on that, so a note gives rev-vdW-DF2's value with shared crowding where it differs. Each cycle has its own list of steps, whose choice can change a carbon-bearing precursor's growth hundreds of times, and decide whether there is any. A full layer can jam, since a step's products need their whole size in it, which can give a false lack of growth. Growth can be very sensitive to those sizes: making one residue 7% smaller cut one cycle's a hundredfold, and giving fragments that differ only in H their own sizes, in place of one, moved some onsets by over 200 K, in several functionals alike. Growth counts as the film's where it's near its composition, the precursor doesn't go on depositing with its residues, and no one foreign solid stays favoured, with over one atom a nm² of its foreign elements on the face, through all the doses (in unlimited growth, the precursor's) of the last cycle, or of most of the last ones where they swing. One usually is after some dose, so a real film may be impure. Growth doesn't count as self-limited where a longer dose of the precursor, or of a co-reactant with Al or Zn, was found to raise the deposit steeply, to several layers. All four functionals put every checked deposition from a halide, a carbonyl or RuO4 too far uphill, by about half of its enthalpy's mean size, so a lack of growth, or etching, may be false even where they agree. This model missed our pass mark against published processes (70% of each outcome right, and temperatures within 50 K, better than guessing their median and 75% in order). So did an earlier version, whose cases guided its changes. It ran at its own doses, on flat faces, and is fitted to no case, but wasn't built blind to any. Growth counted, self-limited or not, at any temperature that the paper tried, unless one foreign solid stayed favoured. The figures are rev-vdW-DF2's. Its new cases are too few for a pass. Of 6 processes that grew the metal, it grew it in 3, but all of those are just old cases with one more dose. In 6 that grew an oxide or a nitride, it grew no metal, but nothing else either. For 7 precursors, its temperatures of decomposition were a mean 219 K from the published ones (42% of the absolute temperature; +162 K with its sign), or 120 K (23%; +40 K) if their carbon can become graphite, against 85 K for guessing their median. Many of the published ones are only upper bounds, and one is disputed. On the old cases, which are no test of the changes, it grew the metal in 19 of the 24 that did (RPBE in 4, and rev-vdW-DF2 in 2 if every adsorbate crowds every other), and wrongly in 3 of the 11 that didn't. It was off by 78 K (16%; +58 K) in 18 lowest reported temperatures of growth, against 47 K for guessing, and by 267 K (50%; +255 K) in 8 of decomposition, or 126 K (24%; +37 K) with graphite, against 86 K. Temperatures outside 50 to 650 °C count as those ends, and without graphite 9 of the 15 precursors didn't decompose below 650 °C. Most of the processes that grew the metal burn the ligands of Ru, Rh or Ir, and none confirms the model's growth from a chloride, or of a silicide or an aluminide. The model also missed our pass mark on published processes for Co, Cu, Ni, Pt, W and four nitrides, with no silicide or aluminide among them. They were listed beforehand, but the model was then changed after runs on closely related cycles, and a few weren't calculated. In rev-vdW-DF2 it grew the metal in 13 of 15 that did (7 if every adsorbate crowds every other, and 4 in RPBE), though two of those were only a Cu precursor's own decomposition. The count stayed at 13 until more of nitrogen's steps were added, which made it 14, but that came after these results had been seen, so the gain is no test. It grew the metal in just 2 of 12 more that had been set aside as poorer tests. It grew a conducting nitride in 2 of 10 that did, and only from 450 °C. Of 28 that gave an oxide, another nitride or nothing, it wrongly grew the conductor in 11 (4 with that crowding), and nothing in 14. With O₂ or O₃ as the only co-reactant, all 12 processes of Co, Cu, Ni and W really gave oxides, but it gave the metal in 7. It was off by a mean 122 K (23% of the absolute temperature; +89 K with its sign) in 11 lowest reported temperatures of growth, most of all on the nitrides, against 79 K for guessing their median. In 11 temperatures of decomposition, many only bounds and none on Cu or Ni, it was off by 264 K (51%; +264 K), or 135 K (26%; +84 K) with graphite, against 66 K. Those figures count as 650 °C the 2 that didn't grow below that, and the 7 that didn't decompose (1 with graphite)."], "members": [{"member": "Ni(CH2CHCH2)2", "note": "None up to 923 K in RPBE. With shared crowding, none. The cycles already deposit from 448 K in r²SCAN+rVV10 (solid NiO), and only the favouring of that solid keeps this from counting. How much of it would form wasn't calculated. At 200 °C rev-vdW-DF2 favours solid C after Ni(CH2CHCH2)2, by 1.19 eV an atom; and NiO after O3, by 0.50 eV an atom. The model keeps such atoms on top, for another dose to remove, so a real film may be less pure, or that solid. With O2 or O3 alone, all 12 checked published processes of Co, Cu, Ni and W gave oxides, which can't grow in these cycles, so the growth of metallic Ni is probably false. With no Hubbard U, rev-vdW-DF2 forms NiO from its elements with a static energy of -1.50 eV, 40% less in size than r²SCAN+rVV10's -2.51, so it may miss an oxide. The precursor's carbon has no sink in the model's main runs, so any that stays shuts the face, and limits the growth by assumption. A lack of deposition by the precursor alone, or a window's upper end, is therefore no sign that it's stable. In the other limit, if its carbon can also become graphite with no barrier, which may be too easy, the precursor alone first goes on depositing at 150 °C in rev-vdW-DF2. Only bare C atoms and chains become graphite, so any other fragments can jam the face, and delay that by over 100 K. NiO leaves as fast as its vapour pressure in the model allows at 550 to 650 °C in RPBE. That rate is an upper bound, and the pressure can be several powers of ten off, so any etching, onset or end of growth there is unsure. Near or below the simulated amounts of O*, DFT's layers rebuild the face or react, so their saturation is unsure, and a real face may go on reacting.", "rev-vdW-DF2": 423.0, "r²SCAN+rVV10": 498.0, "optB88-vdW": 423.0}, {"member": "Ni(CH2CHCH2)Cp", "note": "None up to 923 K in RPBE. With shared crowding, 798 K. The cycles already deposit from 498 K in r²SCAN+rVV10 (solid C), and only the favouring of that solid keeps this from counting. How much of it would form wasn't calculated. At 325 °C rev-vdW-DF2 favours solid C after Ni(CH2CHCH2)Cp, by 0.93 eV an atom; and NiO after O3, by 0.43 eV an atom. The model keeps such atoms on top, for another dose to remove, so a real film may be less pure, or that solid. With O2 or O3 alone, all 12 checked published processes of Co, Cu, Ni and W gave oxides, which can't grow in these cycles, so the growth of metallic Ni is probably false. With no Hubbard U, rev-vdW-DF2 forms NiO from its elements with a static energy of -1.50 eV, 40% less in size than r²SCAN+rVV10's -2.51, so it may miss an oxide. The precursor's carbon has no sink in the model's main runs, so any that stays shuts the face, and limits the growth by assumption. A lack of deposition by the precursor alone, or a window's upper end, is therefore no sign that it's stable. In the other limit, if its carbon can also become graphite with no barrier, which may be too easy, the precursor alone first goes on depositing at 300 °C in rev-vdW-DF2. Only bare C atoms and chains become graphite, so any other fragments can jam the face, and delay that by over 100 K. NiO leaves as fast as its vapour pressure in the model allows at 550 to 650 °C in RPBE. That rate is an upper bound, and the pressure can be several powers of ten off, so any etching, onset or end of growth there is unsure. Near or below the simulated amounts of O*, DFT's layers rebuild the face or react, so their saturation is unsure, and a real face may go on reacting.", "rev-vdW-DF2": 498.0, "r²SCAN+rVV10": 523.0, "optB88-vdW": 523.0}, {"member": "Ni(CO)4", "note": "Perhaps lower in rev-vdW-DF2, optB88-vdW and RPBE. With shared crowding, 523 K. The cycles already deposit from 323 K in r²SCAN+rVV10 (solid NiO), and only the favouring of that solid keeps this from counting. How much of it would form wasn't calculated. At 75 °C rev-vdW-DF2 favours solid NiO after O3, by 0.57 eV an atom. The model keeps such atoms on top, for another dose to remove, so a real film may be less pure, or that solid. With O2 or O3 alone, all 12 checked published processes of Co, Cu, Ni and W gave oxides, which can't grow in these cycles, so the growth of metallic Ni is probably false. With no Hubbard U, rev-vdW-DF2 forms NiO from its elements with a static energy of -1.50 eV, 40% less in size than r²SCAN+rVV10's -2.51, so it may miss an oxide. The precursor's carbon has no sink in the model's main runs, so any that stays shuts the face, and limits the growth by assumption. A lack of deposition by the precursor alone, or a window's upper end, is therefore no sign that it's stable. In the other limit, if its carbon can also become graphite with no barrier, which may be too easy, the precursor alone first goes on depositing at 75 °C in rev-vdW-DF2. Only bare C atoms and chains become graphite, so any other fragments can jam the face, and delay that by over 100 K. NiO leaves as fast as its vapour pressure in the model allows at 550 to 650 °C in RPBE. That rate is an upper bound, and the pressure can be several powers of ten off, so any etching, onset or end of growth there is unsure. Near or below the simulated amounts of O*, DFT's layers rebuild the face or react, so their saturation is unsure, and a real face may go on reacting.", "rev-vdW-DF2": 323.0, "r²SCAN+rVV10": 373.0, "optB88-vdW": 323.0, "RPBE": 323.0}, {"member": "Ni(EtCp)2", "note": "None up to 923 K in RPBE. With shared crowding, none. The cycles already deposit from 423 K in rev-vdW-DF2 (solid C) and 473 K in r²SCAN+rVV10 (solid C), and only the favouring of that solid keeps this from counting. How much of it would form wasn't calculated. At 300 °C rev-vdW-DF2 favours solid C after Ni(EtCp)2, by 0.93 eV an atom; and NiO after O3, by 0.45 eV an atom. The model keeps such atoms on top, for another dose to remove, so a real film may be less pure, or that solid. With O2 or O3 alone, all 12 checked published processes of Co, Cu, Ni and W gave oxides, which can't grow in these cycles, so the growth of metallic Ni is probably false. With no Hubbard U, rev-vdW-DF2 forms NiO from its elements with a static energy of -1.50 eV, 40% less in size than r²SCAN+rVV10's -2.51, so it may miss an oxide. The precursor's carbon has no sink in the model's main runs, so any that stays shuts the face, and limits the growth by assumption. A lack of deposition by the precursor alone, or a window's upper end, is therefore no sign that it's stable. In the other limit, if its carbon can also become graphite with no barrier, which may be too easy, the precursor alone first goes on depositing at 350 °C in rev-vdW-DF2. Only bare C atoms and chains become graphite, so any other fragments can jam the face, and delay that by over 100 K. NiO leaves as fast as its vapour pressure in the model allows at 550 to 650 °C in RPBE. That rate is an upper bound, and the pressure can be several powers of ten off, so any etching, onset or end of growth there is unsure. Near or below the simulated amounts of O*, DFT's layers rebuild the face or react, so their saturation is unsure, and a real face may go on reacting.", "rev-vdW-DF2": 448.0, "r²SCAN+rVV10": 498.0, "optB88-vdW": 448.0}, {"member": "Ni(Me-amd)2", "note": "None up to 923 K in RPBE. With shared crowding, none. At 275 °C rev-vdW-DF2 favours solid C after Ni(Me-amd)2, by 1.01 eV an atom; and NiO after O3, by 0.46 eV an atom. The model keeps such atoms on top, for another dose to remove, so a real film may be less pure, or that solid. With O2 or O3 alone, all 12 checked published processes of Co, Cu, Ni and W gave oxides, which can't grow in these cycles, so the growth of metallic Ni is probably false. With no Hubbard U, rev-vdW-DF2 forms NiO from its elements with a static energy of -1.50 eV, 40% less in size than r²SCAN+rVV10's -2.51, so it may miss an oxide. The precursor's carbon has no sink in the model's main runs, so any that stays shuts the face, and limits the growth by assumption. A lack of deposition by the precursor alone, or a window's upper end, is therefore no sign that it's stable. In the other limit, if its carbon can also become graphite with no barrier, which may be too easy, the precursor alone first goes on depositing at 300 °C in rev-vdW-DF2. Only bare C atoms and chains become graphite, so any other fragments can jam the face, and delay that by over 100 K. NiO leaves as fast as its vapour pressure in the model allows at 550 to 650 °C in RPBE. That rate is an upper bound, and the pressure can be several powers of ten off, so any etching, onset or end of growth there is unsure. Near or below the simulated amounts of CN* and O*, DFT's layers rebuild the face or react, so their saturation is unsure, and a real face may go on reacting.", "rev-vdW-DF2": 423.0, "r²SCAN+rVV10": 573.0, "optB88-vdW": 448.0}, {"member": "Ni(acac)2", "note": "None up to 923 K in RPBE. With shared crowding, none. The cycles already deposit from 448 K in r²SCAN+rVV10 (solid NiO), and only the favouring of that solid keeps this from counting. How much of it would form wasn't calculated. At 300 °C rev-vdW-DF2 favours solid C after Ni(acac)2, by 0.96 eV an atom; and NiO after O3, by 0.45 eV an atom. The model keeps such atoms on top, for another dose to remove, so a real film may be less pure, or that solid. With O2 or O3 alone, all 12 checked published processes of Co, Cu, Ni and W gave oxides, which can't grow in these cycles, so the growth of metallic Ni is probably false. With no Hubbard U, rev-vdW-DF2 forms NiO from its elements with a static energy of -1.50 eV, 40% less in size than r²SCAN+rVV10's -2.51, so it may miss an oxide. The precursor's carbon has no sink in the model's main runs, so any that stays shuts the face, and limits the growth by assumption. A lack of deposition by the precursor alone, or a window's upper end, is therefore no sign that it's stable. In the other limit, if its carbon can also become graphite with no barrier, which may be too easy, the precursor alone first goes on depositing at 225 °C in rev-vdW-DF2. Only bare C atoms and chains become graphite, so any other fragments can jam the face, and delay that by over 100 K. NiO leaves as fast as its vapour pressure in the model allows at 550 to 650 °C in RPBE. That rate is an upper bound, and the pressure can be several powers of ten off, so any etching, onset or end of growth there is unsure. Near or below the simulated amounts of O*, DFT's layers rebuild the face or react, so their saturation is unsure, and a real face may go on reacting.", "rev-vdW-DF2": 448.0, "r²SCAN+rVV10": 473.0, "optB88-vdW": 448.0}, {"member": "Ni(dmap)2", "note": "None up to 923 K in optB88-vdW and RPBE. With shared crowding, none. The cycles already deposit from 473 K in r²SCAN+rVV10 (solid NiO) and 573 K in optB88-vdW (solid C), and only the favouring of that solid keeps this from counting. How much of it would form wasn't calculated. At 250 °C rev-vdW-DF2 favours solid C after Ni(dmap)2, by 0.85 eV an atom; and NiO after O3, by 0.48 eV an atom. The model keeps such atoms on top, for another dose to remove, so a real film may be less pure, or that solid. With O2 or O3 alone, all 12 checked published processes of Co, Cu, Ni and W gave oxides, which can't grow in these cycles, so the growth of metallic Ni is probably false. With no Hubbard U, rev-vdW-DF2 forms NiO from its elements with a static energy of -1.50 eV, 40% less in size than r²SCAN+rVV10's -2.51, so it may miss an oxide. The precursor's carbon has no sink in the model's main runs, so any that stays shuts the face, and limits the growth by assumption. A lack of deposition by the precursor alone, or a window's upper end, is therefore no sign that it's stable. In the other limit, if its carbon can also become graphite with no barrier, which may be too easy, the precursor alone first goes on depositing at 150 °C in rev-vdW-DF2. Only bare C atoms and chains become graphite, so any other fragments can jam the face, and delay that by over 100 K. NiO leaves as fast as its vapour pressure in the model allows at 550 to 650 °C in RPBE. That rate is an upper bound, and the pressure can be several powers of ten off, so any etching, onset or end of growth there is unsure. Near or below the simulated amounts of O*, DFT's layers rebuild the face or react, so their saturation is unsure, and a real face may go on reacting.", "rev-vdW-DF2": 523.0, "r²SCAN+rVV10": 498.0}, {"member": "Ni(iPr-dad)2", "note": "None up to 923 K in RPBE. With shared crowding, none. The cycles already deposit from 498 K in rev-vdW-DF2 (solid C) and 498 K in r²SCAN+rVV10 (solid NiO), and only the favouring of that solid keeps this from counting. How much of it would form wasn't calculated. At 325 °C rev-vdW-DF2 favours solid C after Ni(iPr-dad)2, by 0.90 eV an atom; and NiO after O3, by 0.43 eV an atom. The model keeps such atoms on top, for another dose to remove, so a real film may be less pure, or that solid. With O2 or O3 alone, all 12 checked published processes of Co, Cu, Ni and W gave oxides, which can't grow in these cycles, so the growth of metallic Ni is probably false. With no Hubbard U, rev-vdW-DF2 forms NiO from its elements with a static energy of -1.50 eV, 40% less in size than r²SCAN+rVV10's -2.51, so it may miss an oxide. The precursor's carbon has no sink in the model's main runs, so any that stays shuts the face, and limits the growth by assumption. A lack of deposition by the precursor alone, or a window's upper end, is therefore no sign that it's stable. In the other limit, if its carbon can also become graphite with no barrier, which may be too easy, the precursor alone first goes on depositing at 200 °C in rev-vdW-DF2. Only bare C atoms and chains become graphite, so any other fragments can jam the face, and delay that by over 100 K. NiO leaves as fast as its vapour pressure in the model allows at 550 to 650 °C in RPBE. That rate is an upper bound, and the pressure can be several powers of ten off, so any etching, onset or end of growth there is unsure. Near or below the simulated amounts of O*, DFT's layers rebuild the face or react, so their saturation is unsure, and a real face may go on reacting.", "rev-vdW-DF2": 523.0, "r²SCAN+rVV10": 523.0, "optB88-vdW": 523.0}, {"member": "Ni(tmeda)Cl2", "note": "None up to 923 K in rev-vdW-DF2, r²SCAN+rVV10 and RPBE. With shared crowding, 848 K. The cycles already deposit from 748 K in RPBE (solid C), and only the favouring of that solid keeps this from counting. How much of it would form wasn't calculated. With O2 or O3 alone, all 12 checked published processes of Co, Cu, Ni and W gave oxides, which can't grow in these cycles, so the growth of metallic Ni is probably false. With no Hubbard U, rev-vdW-DF2 forms NiO from its elements with a static energy of -1.50 eV, 40% less in size than r²SCAN+rVV10's -2.51, so it may miss an oxide. The precursor's carbon has no sink in the model's main runs, so any that stays shuts the face, and limits the growth by assumption. A lack of deposition by the precursor alone, or a window's upper end, is therefore no sign that it's stable. In the other limit, if its carbon can also become graphite with no barrier, which may be too easy, the precursor alone first goes on depositing at 500 °C in rev-vdW-DF2. Only bare C atoms and chains become graphite, so any other fragments can jam the face, and delay that by over 100 K. NiO leaves as fast as its vapour pressure in the model allows at 550 to 650 °C in RPBE. That rate is an upper bound, and the pressure can be several powers of ten off, so any etching, onset or end of growth there is unsure. Each functional takes free Ni(tmeda)Cl2 at its own lowest spin, with 0 unpaired electrons in rev-vdW-DF2, but 2 in r²SCAN+rVV10 and 2 in RPBE. On the face they all began from rev-vdW-DF2's spin, so one that favours another may bind it too weakly, by up to several tenths of an eV.", "optB88-vdW": 873.0}, {"member": "NiCp(NO)", "note": "With shared crowding, 673 K. The cycles already deposit from 498 K in r²SCAN+rVV10 (solid NiO), 523 K in optB88-vdW (solid NiO) and 498 K in RPBE (solid C), and only the favouring of that solid keeps this from counting. How much of it would form wasn't calculated. At 325 °C rev-vdW-DF2 favours solid C after NiCp(NO), by 1.05 eV an atom; and NiO after O3, by 0.43 eV an atom. The model keeps such atoms on top, for another dose to remove, so a real film may be less pure, or that solid. With O2 or O3 alone, all 12 checked published processes of Co, Cu, Ni and W gave oxides, which can't grow in these cycles, so the growth of metallic Ni is probably false. With no Hubbard U, rev-vdW-DF2 forms NiO from its elements with a static energy of -1.50 eV, 40% less in size than r²SCAN+rVV10's -2.51, so it may miss an oxide. The precursor's carbon has no sink in the model's main runs, so any that stays shuts the face, and limits the growth by assumption. A lack of deposition by the precursor alone, or a window's upper end, is therefore no sign that it's stable. In the other limit, if its carbon can also become graphite with no barrier, which may be too easy, the precursor alone first goes on depositing at 300 °C in rev-vdW-DF2. Only bare C atoms and chains become graphite, so any other fragments can jam the face, and delay that by over 100 K. NiO leaves as fast as its vapour pressure in the model allows at 550 to 650 °C in RPBE. That rate is an upper bound, and the pressure can be several powers of ten off, so any etching, onset or end of growth there is unsure. Near or below the simulated amounts of O*, DFT's layers rebuild the face or react, so their saturation is unsure, and a real face may go on reacting.", "rev-vdW-DF2": 523.0, "r²SCAN+rVV10": 648.0, "optB88-vdW": 548.0, "RPBE": 523.0}, {"member": "NiCp2", "note": "None up to 923 K in RPBE. Perhaps lower in rev-vdW-DF2. With shared crowding, 673 K. The cycles already deposit from 498 K in r²SCAN+rVV10 (solid C) and 323 K in optB88-vdW (solid C), and only the favouring of that solid keeps this from counting. How much of it would form wasn't calculated. At 300 °C rev-vdW-DF2 favours solid C after NiCp2, by 0.99 eV an atom; and NiO after O3, by 0.45 eV an atom. The model keeps such atoms on top, for another dose to remove, so a real film may be less pure, or that solid. With O2 or O3 alone, all 12 checked published processes of Co, Cu, Ni and W gave oxides, which can't grow in these cycles, so the growth of metallic Ni is probably false. With no Hubbard U, rev-vdW-DF2 forms NiO from its elements with a static energy of -1.50 eV, 40% less in size than r²SCAN+rVV10's -2.51, so it may miss an oxide. The precursor's carbon has no sink in the model's main runs, so any that stays shuts the face, and limits the growth by assumption. A lack of deposition by the precursor alone, or a window's upper end, is therefore no sign that it's stable. In the other limit, if its carbon can also become graphite with no barrier, which may be too easy, the precursor alone first goes on depositing at 275 °C in rev-vdW-DF2. Only bare C atoms and chains become graphite, so any other fragments can jam the face, and delay that by over 100 K. NiO leaves as fast as its vapour pressure in the model allows at 550 to 650 °C in RPBE. That rate is an upper bound, and the pressure can be several powers of ten off, so any etching, onset or end of growth there is unsure. Near or below the simulated amounts of O*, DFT's layers rebuild the face or react, so their saturation is unsure, and a real face may go on reacting.", "rev-vdW-DF2": 323.0, "r²SCAN+rVV10": 548.0, "optB88-vdW": 523.0}], "agreement": {"all methods but RPBE": {"on_each_member's_sign": {"agree": 10, "disagree": 0}, "on_each_pair's_order": {"agree": 14, "disagree": 8, "too_close_to_tell": 23}}, "all methods": {"on_each_member's_sign": {"agree": 10, "disagree": 0}, "on_each_pair's_order": {"agree": 14, "disagree": 8, "too_close_to_tell": 23}}, "r²SCAN+rVV10 against rev-vdW-DF2": {"on_each_member's_sign": {"agree": 10, "disagree": 0}, "on_each_pair's_order": {"agree": 15, "disagree": 7, "too_close_to_tell": 23}, "mean_difference": 70.0, "mean_absolute_difference_as_percent_of_the_mean_size": 16.8, "mean_absolute_difference_in_changes_between_members_as_percent_of_their_mean_size": 100.6}, "optB88-vdW against rev-vdW-DF2": {"on_each_member's_sign": {"agree": 9, "disagree": 0}, "on_each_pair's_order": {"agree": 19, "disagree": 4, "too_close_to_tell": 13}, "mean_difference": 30.6, "mean_absolute_difference_as_percent_of_the_mean_size": 7.0, "mean_absolute_difference_in_changes_between_members_as_percent_of_their_mean_size": 60.3}, "RPBE against rev-vdW-DF2": {"on_each_member's_sign": {"agree": 2, "disagree": 0}, "on_each_pair's_order": {"agree": 1, "disagree": 0}, "mean_difference": 0.0, "mean_absolute_difference_as_percent_of_the_mean_size": 0.0, "mean_absolute_difference_in_changes_between_members_as_percent_of_their_mean_size": 0.0}}}, {"quantity": "the lowest temperature at which the precursor by itself goes on depositing its metal, or a carbide, nitride, oxide or phosphide of it, in K", "methods_and_checks": ["Our own mean-field simulations of thermal ALD on one face of the film, every 25 °C from 50 to 650 °C, with rate constants from plane-wave DFT: rev-vdW-DF2's structures and vibrations, and each functional's single points. Doses are 10 Pa of the precursor for 2 s and 100 Pa of each co-reactant for 10 s. optB88-vdW is close kin to rev-vdW-DF2, and RPBE has no dispersion, which can give a molecule a false barrier to landing. The model has only the film's own surface and buries free carbon only where a quantity says so, so it can miss the decomposition that ends a real window. It assumes that by-products never return, so that an uphill cycle can run, that a dose of Si or B limits itself, and that just one layer of a compound film can react in a cycle, and mixes freely. It also assumes that H and a co-reactant's own species don't crowd the precursor's, though in DFT's layers they do. Many windows rest on that, so a note gives rev-vdW-DF2's value with shared crowding where it differs. Each cycle has its own list of steps, whose choice can change a carbon-bearing precursor's growth hundreds of times, and decide whether there is any. A full layer can jam, since a step's products need their whole size in it, which can give a false lack of growth. Growth can be very sensitive to those sizes: making one residue 7% smaller cut one cycle's a hundredfold, and giving fragments that differ only in H their own sizes, in place of one, moved some onsets by over 200 K, in several functionals alike. Growth counts as the film's where it's near its composition, the precursor doesn't go on depositing with its residues, and no one foreign solid stays favoured, with over one atom a nm² of its foreign elements on the face, through all the doses (in unlimited growth, the precursor's) of the last cycle, or of most of the last ones where they swing. One usually is after some dose, so a real film may be impure. Growth doesn't count as self-limited where a longer dose of the precursor, or of a co-reactant with Al or Zn, was found to raise the deposit steeply, to several layers. All four functionals put every checked deposition from a halide, a carbonyl or RuO4 too far uphill, by about half of its enthalpy's mean size, so a lack of growth, or etching, may be false even where they agree. This model missed our pass mark against published processes (70% of each outcome right, and temperatures within 50 K, better than guessing their median and 75% in order). So did an earlier version, whose cases guided its changes. It ran at its own doses, on flat faces, and is fitted to no case, but wasn't built blind to any. Growth counted, self-limited or not, at any temperature that the paper tried, unless one foreign solid stayed favoured. The figures are rev-vdW-DF2's. Its new cases are too few for a pass. Of 6 processes that grew the metal, it grew it in 3, but all of those are just old cases with one more dose. In 6 that grew an oxide or a nitride, it grew no metal, but nothing else either. For 7 precursors, its temperatures of decomposition were a mean 219 K from the published ones (42% of the absolute temperature; +162 K with its sign), or 120 K (23%; +40 K) if their carbon can become graphite, against 85 K for guessing their median. Many of the published ones are only upper bounds, and one is disputed. On the old cases, which are no test of the changes, it grew the metal in 19 of the 24 that did (RPBE in 4, and rev-vdW-DF2 in 2 if every adsorbate crowds every other), and wrongly in 3 of the 11 that didn't. It was off by 78 K (16%; +58 K) in 18 lowest reported temperatures of growth, against 47 K for guessing, and by 267 K (50%; +255 K) in 8 of decomposition, or 126 K (24%; +37 K) with graphite, against 86 K. Temperatures outside 50 to 650 °C count as those ends, and without graphite 9 of the 15 precursors didn't decompose below 650 °C. Most of the processes that grew the metal burn the ligands of Ru, Rh or Ir, and none confirms the model's growth from a chloride, or of a silicide or an aluminide. The model also missed our pass mark on published processes for Co, Cu, Ni, Pt, W and four nitrides, with no silicide or aluminide among them. They were listed beforehand, but the model was then changed after runs on closely related cycles, and a few weren't calculated. In rev-vdW-DF2 it grew the metal in 13 of 15 that did (7 if every adsorbate crowds every other, and 4 in RPBE), though two of those were only a Cu precursor's own decomposition. The count stayed at 13 until more of nitrogen's steps were added, which made it 14, but that came after these results had been seen, so the gain is no test. It grew the metal in just 2 of 12 more that had been set aside as poorer tests. It grew a conducting nitride in 2 of 10 that did, and only from 450 °C. Of 28 that gave an oxide, another nitride or nothing, it wrongly grew the conductor in 11 (4 with that crowding), and nothing in 14. With O₂ or O₃ as the only co-reactant, all 12 processes of Co, Cu, Ni and W really gave oxides, but it gave the metal in 7. It was off by a mean 122 K (23% of the absolute temperature; +89 K with its sign) in 11 lowest reported temperatures of growth, most of all on the nitrides, against 79 K for guessing their median. In 11 temperatures of decomposition, many only bounds and none on Cu or Ni, it was off by 264 K (51%; +264 K), or 135 K (26%; +84 K) with graphite, against 66 K. Those figures count as 650 °C the 2 that didn't grow below that, and the 7 that didn't decompose (1 with graphite)."], "members": [{"member": "Ni(CH2CHCH2)2", "note": "No temperature can be given in RPBE. With shared crowding, 473 K. The precursor's carbon has no sink in the model's main runs, so any that stays shuts the face, and limits the growth by assumption. A lack of deposition by the precursor alone, or a window's upper end, is therefore no sign that it's stable. In the other limit, if its carbon can also become graphite with no barrier, which may be too easy, the precursor alone first goes on depositing at 150 °C in rev-vdW-DF2. Only bare C atoms and chains become graphite, so any other fragments can jam the face, and delay that by over 100 K.", "rev-vdW-DF2": 498.0, "r²SCAN+rVV10": 573.0, "optB88-vdW": 473.0}, {"member": "Ni(CH2CHCH2)Cp", "note": "No temperature can be given in RPBE. With shared crowding, 798 K. The precursor's carbon has no sink in the model's main runs, so any that stays shuts the face, and limits the growth by assumption. A lack of deposition by the precursor alone, or a window's upper end, is therefore no sign that it's stable. In the other limit, if its carbon can also become graphite with no barrier, which may be too easy, the precursor alone first goes on depositing at 300 °C in rev-vdW-DF2. Only bare C atoms and chains become graphite, so any other fragments can jam the face, and delay that by over 100 K.", "rev-vdW-DF2": 823.0, "r²SCAN+rVV10": 873.0, "optB88-vdW": 798.0}, {"member": "Ni(CO)4", "note": "Perhaps lower in RPBE. With no Hubbard U, rev-vdW-DF2 forms NiO from its elements with a static energy of -1.50 eV, 40% less in size than r²SCAN+rVV10's -2.51, so it may miss an oxide. The precursor's carbon has no sink in the model's main runs, so any that stays shuts the face, and limits the growth by assumption. A lack of deposition by the precursor alone, or a window's upper end, is therefore no sign that it's stable. In the other limit, if its carbon can also become graphite with no barrier, which may be too easy, the precursor alone first goes on depositing at 75 °C in rev-vdW-DF2. Only bare C atoms and chains become graphite, so any other fragments can jam the face, and delay that by over 100 K. Near or below the simulated amounts of O*, DFT's layers rebuild the face or react, so their saturation is unsure, and a real face may go on reacting.", "rev-vdW-DF2": 348.0, "r²SCAN+rVV10": 348.0, "optB88-vdW": 348.0, "RPBE": 323.0}, {"member": "Ni(EtCp)2", "note": "No temperature can be given in rev-vdW-DF2, r²SCAN+rVV10, optB88-vdW and RPBE. The precursor's carbon has no sink in the model's main runs, so any that stays shuts the face, and limits the growth by assumption. A lack of deposition by the precursor alone, or a window's upper end, is therefore no sign that it's stable. In the other limit, if its carbon can also become graphite with no barrier, which may be too easy, the precursor alone first goes on depositing at 350 °C in rev-vdW-DF2. Only bare C atoms and chains become graphite, so any other fragments can jam the face, and delay that by over 100 K."}, {"member": "Ni(Me-amd)2", "note": "No temperature can be given in rev-vdW-DF2, r²SCAN+rVV10, optB88-vdW and RPBE. The precursor's carbon has no sink in the model's main runs, so any that stays shuts the face, and limits the growth by assumption. A lack of deposition by the precursor alone, or a window's upper end, is therefore no sign that it's stable. In the other limit, if its carbon can also become graphite with no barrier, which may be too easy, the precursor alone first goes on depositing at 300 °C in rev-vdW-DF2. Only bare C atoms and chains become graphite, so any other fragments can jam the face, and delay that by over 100 K. Near or below the simulated amounts of CN*, DFT's layers rebuild the face or react, so their saturation is unsure, and a real face may go on reacting."}, {"member": "Ni(acac)2", "note": "No temperature can be given in rev-vdW-DF2, r²SCAN+rVV10, optB88-vdW and RPBE. With no Hubbard U, rev-vdW-DF2 forms NiO from its elements with a static energy of -1.50 eV, 40% less in size than r²SCAN+rVV10's -2.51, so it may miss an oxide. The precursor's carbon has no sink in the model's main runs, so any that stays shuts the face, and limits the growth by assumption. A lack of deposition by the precursor alone, or a window's upper end, is therefore no sign that it's stable. In the other limit, if its carbon can also become graphite with no barrier, which may be too easy, the precursor alone first goes on depositing at 225 °C in rev-vdW-DF2. Only bare C atoms and chains become graphite, so any other fragments can jam the face, and delay that by over 100 K. Near or below the simulated amounts of O*, DFT's layers rebuild the face or react, so their saturation is unsure, and a real face may go on reacting."}, {"member": "Ni(dmap)2", "note": "No temperature can be given in r²SCAN+rVV10 and RPBE. With shared crowding, 473 K. With no Hubbard U, rev-vdW-DF2 forms NiO from its elements with a static energy of -1.50 eV, 40% less in size than r²SCAN+rVV10's -2.51, so it may miss an oxide. The precursor's carbon has no sink in the model's main runs, so any that stays shuts the face, and limits the growth by assumption. A lack of deposition by the precursor alone, or a window's upper end, is therefore no sign that it's stable. In the other limit, if its carbon can also become graphite with no barrier, which may be too easy, the precursor alone first goes on depositing at 150 °C in rev-vdW-DF2. Only bare C atoms and chains become graphite, so any other fragments can jam the face, and delay that by over 100 K. Near or below the simulated amounts of O*, DFT's layers rebuild the face or react, so their saturation is unsure, and a real face may go on reacting.", "rev-vdW-DF2": 448.0, "optB88-vdW": 448.0}, {"member": "Ni(iPr-dad)2", "note": "No temperature can be given in rev-vdW-DF2, r²SCAN+rVV10, optB88-vdW and RPBE. The precursor's carbon has no sink in the model's main runs, so any that stays shuts the face, and limits the growth by assumption. A lack of deposition by the precursor alone, or a window's upper end, is therefore no sign that it's stable. In the other limit, if its carbon can also become graphite with no barrier, which may be too easy, the precursor alone first goes on depositing at 200 °C in rev-vdW-DF2. Only bare C atoms and chains become graphite, so any other fragments can jam the face, and delay that by over 100 K."}, {"member": "Ni(tmeda)Cl2", "note": "No temperature can be given in r²SCAN+rVV10. With shared crowding, 798 K. The precursor's carbon has no sink in the model's main runs, so any that stays shuts the face, and limits the growth by assumption. A lack of deposition by the precursor alone, or a window's upper end, is therefore no sign that it's stable. In the other limit, if its carbon can also become graphite with no barrier, which may be too easy, the precursor alone first goes on depositing at 500 °C in rev-vdW-DF2. Only bare C atoms and chains become graphite, so any other fragments can jam the face, and delay that by over 100 K. Each functional takes free Ni(tmeda)Cl2 at its own lowest spin, with 0 unpaired electrons in rev-vdW-DF2, but 2 in r²SCAN+rVV10 and 2 in RPBE. On the face they all began from rev-vdW-DF2's spin, so one that favours another may bind it too weakly, by up to several tenths of an eV.", "rev-vdW-DF2": 773.0, "optB88-vdW": 823.0, "RPBE": 623.0}, {"member": "NiCp(NO)", "note": "With shared crowding, 823 K. With no Hubbard U, rev-vdW-DF2 forms NiO from its elements with a static energy of -1.50 eV, 40% less in size than r²SCAN+rVV10's -2.51, so it may miss an oxide. The precursor's carbon has no sink in the model's main runs, so any that stays shuts the face, and limits the growth by assumption. A lack of deposition by the precursor alone, or a window's upper end, is therefore no sign that it's stable. In the other limit, if its carbon can also become graphite with no barrier, which may be too easy, the precursor alone first goes on depositing at 300 °C in rev-vdW-DF2. Only bare C atoms and chains become graphite, so any other fragments can jam the face, and delay that by over 100 K. Near or below the simulated amounts of O*, DFT's layers rebuild the face or react, so their saturation is unsure, and a real face may go on reacting.", "rev-vdW-DF2": 798.0, "r²SCAN+rVV10": 773.0, "optB88-vdW": 798.0, "RPBE": 673.0}, {"member": "NiCp2", "note": "No temperature can be given in rev-vdW-DF2, r²SCAN+rVV10, optB88-vdW and RPBE. The precursor's carbon has no sink in the model's main runs, so any that stays shuts the face, and limits the growth by assumption. A lack of deposition by the precursor alone, or a window's upper end, is therefore no sign that it's stable. In the other limit, if its carbon can also become graphite with no barrier, which may be too easy, the precursor alone first goes on depositing at 275 °C in rev-vdW-DF2. Only bare C atoms and chains become graphite, so any other fragments can jam the face, and delay that by over 100 K."}], "agreement": {"all methods but RPBE": {"on_each_member's_sign": {"agree": 6, "disagree": 0}, "on_each_pair's_order": {"agree": 11, "disagree": 0, "too_close_to_tell": 4}}, "all methods": {"on_each_member's_sign": {"agree": 6, "disagree": 0}, "on_each_pair's_order": {"agree": 11, "disagree": 0, "too_close_to_tell": 4}}, "optB88-vdW against rev-vdW-DF2": {"on_each_member's_sign": {"agree": 6, "disagree": 0}, "on_each_pair's_order": {"agree": 11, "disagree": 0, "too_close_to_tell": 4}, "mean_difference": 0.0, "mean_absolute_difference_as_percent_of_the_mean_size": 2.7, "mean_absolute_difference_in_changes_between_members_as_percent_of_their_mean_size": 12.2}, "r²SCAN+rVV10 against rev-vdW-DF2": {"on_each_member's_sign": {"agree": 4, "disagree": 0}, "on_each_pair's_order": {"agree": 5, "disagree": 0, "too_close_to_tell": 1}, "mean_absolute_difference_as_percent_of_the_mean_size": 6.1, "mean_absolute_difference_in_changes_between_members_as_percent_of_their_mean_size": 20.3}, "RPBE against rev-vdW-DF2": {"on_each_member's_sign": {"agree": 3, "disagree": 0}, "on_each_pair's_order": {"agree": 2, "disagree": 0, "too_close_to_tell": 1}, "mean_difference": -100.0, "mean_absolute_difference_as_percent_of_the_mean_size": 15.6, "mean_absolute_difference_in_changes_between_members_as_percent_of_their_mean_size": 27.8}}}, {"quantity": "the lowest temperature at which one dose of the precursor by itself leaves a C atom a nm² in broken ligands, in K", "methods_and_checks": ["Our own mean-field simulations of thermal ALD on one face of the film, every 25 °C from 50 to 650 °C, with rate constants from plane-wave DFT: rev-vdW-DF2's structures and vibrations, and each functional's single points. Doses are 10 Pa of the precursor for 2 s and 100 Pa of each co-reactant for 10 s. optB88-vdW is close kin to rev-vdW-DF2, and RPBE has no dispersion, which can give a molecule a false barrier to landing. The model has only the film's own surface and buries free carbon only where a quantity says so, so it can miss the decomposition that ends a real window. It assumes that by-products never return, so that an uphill cycle can run, that a dose of Si or B limits itself, and that just one layer of a compound film can react in a cycle, and mixes freely. It also assumes that H and a co-reactant's own species don't crowd the precursor's, though in DFT's layers they do. Many windows rest on that, so a note gives rev-vdW-DF2's value with shared crowding where it differs. Each cycle has its own list of steps, whose choice can change a carbon-bearing precursor's growth hundreds of times, and decide whether there is any. A full layer can jam, since a step's products need their whole size in it, which can give a false lack of growth. Growth can be very sensitive to those sizes: making one residue 7% smaller cut one cycle's a hundredfold, and giving fragments that differ only in H their own sizes, in place of one, moved some onsets by over 200 K, in several functionals alike. Growth counts as the film's where it's near its composition, the precursor doesn't go on depositing with its residues, and no one foreign solid stays favoured, with over one atom a nm² of its foreign elements on the face, through all the doses (in unlimited growth, the precursor's) of the last cycle, or of most of the last ones where they swing. One usually is after some dose, so a real film may be impure. Growth doesn't count as self-limited where a longer dose of the precursor, or of a co-reactant with Al or Zn, was found to raise the deposit steeply, to several layers. All four functionals put every checked deposition from a halide, a carbonyl or RuO4 too far uphill, by about half of its enthalpy's mean size, so a lack of growth, or etching, may be false even where they agree. This model missed our pass mark against published processes (70% of each outcome right, and temperatures within 50 K, better than guessing their median and 75% in order). So did an earlier version, whose cases guided its changes. It ran at its own doses, on flat faces, and is fitted to no case, but wasn't built blind to any. Growth counted, self-limited or not, at any temperature that the paper tried, unless one foreign solid stayed favoured. The figures are rev-vdW-DF2's. Its new cases are too few for a pass. Of 6 processes that grew the metal, it grew it in 3, but all of those are just old cases with one more dose. In 6 that grew an oxide or a nitride, it grew no metal, but nothing else either. For 7 precursors, its temperatures of decomposition were a mean 219 K from the published ones (42% of the absolute temperature; +162 K with its sign), or 120 K (23%; +40 K) if their carbon can become graphite, against 85 K for guessing their median. Many of the published ones are only upper bounds, and one is disputed. On the old cases, which are no test of the changes, it grew the metal in 19 of the 24 that did (RPBE in 4, and rev-vdW-DF2 in 2 if every adsorbate crowds every other), and wrongly in 3 of the 11 that didn't. It was off by 78 K (16%; +58 K) in 18 lowest reported temperatures of growth, against 47 K for guessing, and by 267 K (50%; +255 K) in 8 of decomposition, or 126 K (24%; +37 K) with graphite, against 86 K. Temperatures outside 50 to 650 °C count as those ends, and without graphite 9 of the 15 precursors didn't decompose below 650 °C. Most of the processes that grew the metal burn the ligands of Ru, Rh or Ir, and none confirms the model's growth from a chloride, or of a silicide or an aluminide. The model also missed our pass mark on published processes for Co, Cu, Ni, Pt, W and four nitrides, with no silicide or aluminide among them. They were listed beforehand, but the model was then changed after runs on closely related cycles, and a few weren't calculated. In rev-vdW-DF2 it grew the metal in 13 of 15 that did (7 if every adsorbate crowds every other, and 4 in RPBE), though two of those were only a Cu precursor's own decomposition. The count stayed at 13 until more of nitrogen's steps were added, which made it 14, but that came after these results had been seen, so the gain is no test. It grew the metal in just 2 of 12 more that had been set aside as poorer tests. It grew a conducting nitride in 2 of 10 that did, and only from 450 °C. Of 28 that gave an oxide, another nitride or nothing, it wrongly grew the conductor in 11 (4 with that crowding), and nothing in 14. With O₂ or O₃ as the only co-reactant, all 12 processes of Co, Cu, Ni and W really gave oxides, but it gave the metal in 7. It was off by a mean 122 K (23% of the absolute temperature; +89 K with its sign) in 11 lowest reported temperatures of growth, most of all on the nitrides, against 79 K for guessing their median. In 11 temperatures of decomposition, many only bounds and none on Cu or Ni, it was off by 264 K (51%; +264 K), or 135 K (26%; +84 K) with graphite, against 66 K. Those figures count as 650 °C the 2 that didn't grow below that, and the 7 that didn't decompose (1 with graphite)."], "members": [{"member": "Ni(CH2CHCH2)2", "note": "Perhaps lower in rev-vdW-DF2, r²SCAN+rVV10 and optB88-vdW. The precursor's carbon has no sink in the model's main runs, so any that stays shuts the face, and limits the growth by assumption. A lack of deposition by the precursor alone, or a window's upper end, is therefore no sign that it's stable. In the other limit, if its carbon can also become graphite with no barrier, which may be too easy, the precursor alone first goes on depositing at 150 °C in rev-vdW-DF2. Only bare C atoms and chains become graphite, so any other fragments can jam the face, and delay that by over 100 K.", "rev-vdW-DF2": 323.0, "r²SCAN+rVV10": 323.0, "optB88-vdW": 323.0, "RPBE": 923.0}, {"member": "Ni(CH2CHCH2)Cp", "note": "None up to 923 K in RPBE. Perhaps lower in rev-vdW-DF2, r²SCAN+rVV10 and optB88-vdW. The precursor's carbon has no sink in the model's main runs, so any that stays shuts the face, and limits the growth by assumption. A lack of deposition by the precursor alone, or a window's upper end, is therefore no sign that it's stable. In the other limit, if its carbon can also become graphite with no barrier, which may be too easy, the precursor alone first goes on depositing at 300 °C in rev-vdW-DF2. Only bare C atoms and chains become graphite, so any other fragments can jam the face, and delay that by over 100 K.", "rev-vdW-DF2": 323.0, "r²SCAN+rVV10": 323.0, "optB88-vdW": 323.0}, {"member": "Ni(CO)4", "note": "None up to 923 K in rev-vdW-DF2, r²SCAN+rVV10, optB88-vdW and RPBE. With no Hubbard U, rev-vdW-DF2 forms NiO from its elements with a static energy of -1.50 eV, 40% less in size than r²SCAN+rVV10's -2.51, so it may miss an oxide. The precursor's carbon has no sink in the model's main runs, so any that stays shuts the face, and limits the growth by assumption. A lack of deposition by the precursor alone, or a window's upper end, is therefore no sign that it's stable. In the other limit, if its carbon can also become graphite with no barrier, which may be too easy, the precursor alone first goes on depositing at 75 °C in rev-vdW-DF2. Only bare C atoms and chains become graphite, so any other fragments can jam the face, and delay that by over 100 K. Near or below the simulated amounts of O*, DFT's layers rebuild the face or react, so their saturation is unsure, and a real face may go on reacting."}, {"member": "Ni(EtCp)2", "note": "None up to 923 K in RPBE. Perhaps lower in rev-vdW-DF2, r²SCAN+rVV10 and optB88-vdW. The precursor's carbon has no sink in the model's main runs, so any that stays shuts the face, and limits the growth by assumption. A lack of deposition by the precursor alone, or a window's upper end, is therefore no sign that it's stable. In the other limit, if its carbon can also become graphite with no barrier, which may be too easy, the precursor alone first goes on depositing at 350 °C in rev-vdW-DF2. Only bare C atoms and chains become graphite, so any other fragments can jam the face, and delay that by over 100 K.", "rev-vdW-DF2": 323.0, "r²SCAN+rVV10": 323.0, "optB88-vdW": 323.0}, {"member": "Ni(Me-amd)2", "note": "None up to 923 K in RPBE. Perhaps lower in rev-vdW-DF2, r²SCAN+rVV10 and optB88-vdW. The precursor's carbon has no sink in the model's main runs, so any that stays shuts the face, and limits the growth by assumption. A lack of deposition by the precursor alone, or a window's upper end, is therefore no sign that it's stable. In the other limit, if its carbon can also become graphite with no barrier, which may be too easy, the precursor alone first goes on depositing at 300 °C in rev-vdW-DF2. Only bare C atoms and chains become graphite, so any other fragments can jam the face, and delay that by over 100 K. Near or below the simulated amounts of CN*, DFT's layers rebuild the face or react, so their saturation is unsure, and a real face may go on reacting.", "rev-vdW-DF2": 323.0, "r²SCAN+rVV10": 323.0, "optB88-vdW": 323.0}, {"member": "Ni(acac)2", "note": "None up to 923 K in RPBE. Perhaps lower in rev-vdW-DF2, r²SCAN+rVV10 and optB88-vdW. With no Hubbard U, rev-vdW-DF2 forms NiO from its elements with a static energy of -1.50 eV, 40% less in size than r²SCAN+rVV10's -2.51, so it may miss an oxide. The precursor's carbon has no sink in the model's main runs, so any that stays shuts the face, and limits the growth by assumption. A lack of deposition by the precursor alone, or a window's upper end, is therefore no sign that it's stable. In the other limit, if its carbon can also become graphite with no barrier, which may be too easy, the precursor alone first goes on depositing at 225 °C in rev-vdW-DF2. Only bare C atoms and chains become graphite, so any other fragments can jam the face, and delay that by over 100 K. Near or below the simulated amounts of O*, DFT's layers rebuild the face or react, so their saturation is unsure, and a real face may go on reacting.", "rev-vdW-DF2": 323.0, "r²SCAN+rVV10": 323.0, "optB88-vdW": 323.0}, {"member": "Ni(dmap)2", "note": "None up to 923 K in RPBE. Perhaps lower in rev-vdW-DF2, r²SCAN+rVV10 and optB88-vdW. With no Hubbard U, rev-vdW-DF2 forms NiO from its elements with a static energy of -1.50 eV, 40% less in size than r²SCAN+rVV10's -2.51, so it may miss an oxide. The precursor's carbon has no sink in the model's main runs, so any that stays shuts the face, and limits the growth by assumption. A lack of deposition by the precursor alone, or a window's upper end, is therefore no sign that it's stable. In the other limit, if its carbon can also become graphite with no barrier, which may be too easy, the precursor alone first goes on depositing at 150 °C in rev-vdW-DF2. Only bare C atoms and chains become graphite, so any other fragments can jam the face, and delay that by over 100 K. Near or below the simulated amounts of O*, DFT's layers rebuild the face or react, so their saturation is unsure, and a real face may go on reacting.", "rev-vdW-DF2": 323.0, "r²SCAN+rVV10": 323.0, "optB88-vdW": 323.0}, {"member": "Ni(iPr-dad)2", "note": "None up to 923 K in RPBE. Perhaps lower in rev-vdW-DF2, r²SCAN+rVV10 and optB88-vdW. The precursor's carbon has no sink in the model's main runs, so any that stays shuts the face, and limits the growth by assumption. A lack of deposition by the precursor alone, or a window's upper end, is therefore no sign that it's stable. In the other limit, if its carbon can also become graphite with no barrier, which may be too easy, the precursor alone first goes on depositing at 200 °C in rev-vdW-DF2. Only bare C atoms and chains become graphite, so any other fragments can jam the face, and delay that by over 100 K.", "rev-vdW-DF2": 323.0, "r²SCAN+rVV10": 323.0, "optB88-vdW": 323.0}, {"member": "Ni(tmeda)Cl2", "note": "With shared crowding, 723 K. The precursor's carbon has no sink in the model's main runs, so any that stays shuts the face, and limits the growth by assumption. A lack of deposition by the precursor alone, or a window's upper end, is therefore no sign that it's stable. In the other limit, if its carbon can also become graphite with no barrier, which may be too easy, the precursor alone first goes on depositing at 500 °C in rev-vdW-DF2. Only bare C atoms and chains become graphite, so any other fragments can jam the face, and delay that by over 100 K. Each functional takes free Ni(tmeda)Cl2 at its own lowest spin, with 0 unpaired electrons in rev-vdW-DF2, but 2 in r²SCAN+rVV10 and 2 in RPBE. On the face they all began from rev-vdW-DF2's spin, so one that favours another may bind it too weakly, by up to several tenths of an eV.", "rev-vdW-DF2": 698.0, "r²SCAN+rVV10": 773.0, "optB88-vdW": 748.0, "RPBE": 423.0}, {"member": "NiCp(NO)", "note": "Perhaps lower in rev-vdW-DF2, r²SCAN+rVV10 and optB88-vdW. With no Hubbard U, rev-vdW-DF2 forms NiO from its elements with a static energy of -1.50 eV, 40% less in size than r²SCAN+rVV10's -2.51, so it may miss an oxide. The precursor's carbon has no sink in the model's main runs, so any that stays shuts the face, and limits the growth by assumption. A lack of deposition by the precursor alone, or a window's upper end, is therefore no sign that it's stable. In the other limit, if its carbon can also become graphite with no barrier, which may be too easy, the precursor alone first goes on depositing at 300 °C in rev-vdW-DF2. Only bare C atoms and chains become graphite, so any other fragments can jam the face, and delay that by over 100 K. Near or below the simulated amounts of O*, DFT's layers rebuild the face or react, so their saturation is unsure, and a real face may go on reacting.", "rev-vdW-DF2": 323.0, "r²SCAN+rVV10": 323.0, "optB88-vdW": 323.0, "RPBE": 448.0}, {"member": "NiCp2", "note": "None up to 923 K in RPBE. Perhaps lower in rev-vdW-DF2, r²SCAN+rVV10 and optB88-vdW. With shared crowding, 348 K. The precursor's carbon has no sink in the model's main runs, so any that stays shuts the face, and limits the growth by assumption. A lack of deposition by the precursor alone, or a window's upper end, is therefore no sign that it's stable. In the other limit, if its carbon can also become graphite with no barrier, which may be too easy, the precursor alone first goes on depositing at 275 °C in rev-vdW-DF2. Only bare C atoms and chains become graphite, so any other fragments can jam the face, and delay that by over 100 K.", "rev-vdW-DF2": 323.0, "r²SCAN+rVV10": 323.0, "optB88-vdW": 323.0}], "agreement": {"all methods but RPBE": {"on_each_member's_sign": {"agree": 10, "disagree": 0}, "on_each_pair's_order": {"agree": 9, "disagree": 0, "too_close_to_tell": 36}}, "all methods": {"on_each_member's_sign": {"agree": 10, "disagree": 0}, "on_each_pair's_order": {"agree": 7, "disagree": 1, "too_close_to_tell": 37}}, "r²SCAN+rVV10 against rev-vdW-DF2": {"on_each_member's_sign": {"agree": 10, "disagree": 0}, "on_each_pair's_order": {"agree": 9, "disagree": 0, "too_close_to_tell": 36}, "mean_difference": 7.5, "mean_absolute_difference_as_percent_of_the_mean_size": 2.1, "mean_absolute_difference_in_changes_between_members_as_percent_of_their_mean_size": 20.0}, "optB88-vdW against rev-vdW-DF2": {"on_each_member's_sign": {"agree": 10, "disagree": 0}, "on_each_pair's_order": {"agree": 9, "disagree": 0, "too_close_to_tell": 36}, "mean_difference": 5.0, "mean_absolute_difference_as_percent_of_the_mean_size": 1.4, "mean_absolute_difference_in_changes_between_members_as_percent_of_their_mean_size": 13.3}, "RPBE against rev-vdW-DF2": {"on_each_member's_sign": {"agree": 3, "disagree": 0}, "on_each_pair's_order": {"agree": 0, "disagree": 1, "too_close_to_tell": 2}, "mean_difference": 150.0, "mean_absolute_difference_as_percent_of_the_mean_size": 74.4, "mean_absolute_difference_in_changes_between_members_as_percent_of_their_mean_size": 233.3}}}, {"quantity": "the lowest temperature at which the precursor by itself goes on depositing if its carbon can also become graphite with no barrier, in K", "methods_and_checks": ["Our own mean-field simulations of thermal ALD on one face of the film, every 25 °C from 50 to 650 °C, with rate constants from plane-wave DFT: rev-vdW-DF2's structures and vibrations, and each functional's single points. Doses are 10 Pa of the precursor for 2 s and 100 Pa of each co-reactant for 10 s. optB88-vdW is close kin to rev-vdW-DF2, and RPBE has no dispersion, which can give a molecule a false barrier to landing. The model has only the film's own surface and buries free carbon only where a quantity says so, so it can miss the decomposition that ends a real window. It assumes that by-products never return, so that an uphill cycle can run, that a dose of Si or B limits itself, and that just one layer of a compound film can react in a cycle, and mixes freely. It also assumes that H and a co-reactant's own species don't crowd the precursor's, though in DFT's layers they do. Many windows rest on that, so a note gives rev-vdW-DF2's value with shared crowding where it differs. Each cycle has its own list of steps, whose choice can change a carbon-bearing precursor's growth hundreds of times, and decide whether there is any. A full layer can jam, since a step's products need their whole size in it, which can give a false lack of growth. Growth can be very sensitive to those sizes: making one residue 7% smaller cut one cycle's a hundredfold, and giving fragments that differ only in H their own sizes, in place of one, moved some onsets by over 200 K, in several functionals alike. Growth counts as the film's where it's near its composition, the precursor doesn't go on depositing with its residues, and no one foreign solid stays favoured, with over one atom a nm² of its foreign elements on the face, through all the doses (in unlimited growth, the precursor's) of the last cycle, or of most of the last ones where they swing. One usually is after some dose, so a real film may be impure. Growth doesn't count as self-limited where a longer dose of the precursor, or of a co-reactant with Al or Zn, was found to raise the deposit steeply, to several layers. All four functionals put every checked deposition from a halide, a carbonyl or RuO4 too far uphill, by about half of its enthalpy's mean size, so a lack of growth, or etching, may be false even where they agree. This model missed our pass mark against published processes (70% of each outcome right, and temperatures within 50 K, better than guessing their median and 75% in order). So did an earlier version, whose cases guided its changes. It ran at its own doses, on flat faces, and is fitted to no case, but wasn't built blind to any. Growth counted, self-limited or not, at any temperature that the paper tried, unless one foreign solid stayed favoured. The figures are rev-vdW-DF2's. Its new cases are too few for a pass. Of 6 processes that grew the metal, it grew it in 3, but all of those are just old cases with one more dose. In 6 that grew an oxide or a nitride, it grew no metal, but nothing else either. For 7 precursors, its temperatures of decomposition were a mean 219 K from the published ones (42% of the absolute temperature; +162 K with its sign), or 120 K (23%; +40 K) if their carbon can become graphite, against 85 K for guessing their median. Many of the published ones are only upper bounds, and one is disputed. On the old cases, which are no test of the changes, it grew the metal in 19 of the 24 that did (RPBE in 4, and rev-vdW-DF2 in 2 if every adsorbate crowds every other), and wrongly in 3 of the 11 that didn't. It was off by 78 K (16%; +58 K) in 18 lowest reported temperatures of growth, against 47 K for guessing, and by 267 K (50%; +255 K) in 8 of decomposition, or 126 K (24%; +37 K) with graphite, against 86 K. Temperatures outside 50 to 650 °C count as those ends, and without graphite 9 of the 15 precursors didn't decompose below 650 °C. Most of the processes that grew the metal burn the ligands of Ru, Rh or Ir, and none confirms the model's growth from a chloride, or of a silicide or an aluminide. The model also missed our pass mark on published processes for Co, Cu, Ni, Pt, W and four nitrides, with no silicide or aluminide among them. They were listed beforehand, but the model was then changed after runs on closely related cycles, and a few weren't calculated. In rev-vdW-DF2 it grew the metal in 13 of 15 that did (7 if every adsorbate crowds every other, and 4 in RPBE), though two of those were only a Cu precursor's own decomposition. The count stayed at 13 until more of nitrogen's steps were added, which made it 14, but that came after these results had been seen, so the gain is no test. It grew the metal in just 2 of 12 more that had been set aside as poorer tests. It grew a conducting nitride in 2 of 10 that did, and only from 450 °C. Of 28 that gave an oxide, another nitride or nothing, it wrongly grew the conductor in 11 (4 with that crowding), and nothing in 14. With O₂ or O₃ as the only co-reactant, all 12 processes of Co, Cu, Ni and W really gave oxides, but it gave the metal in 7. It was off by a mean 122 K (23% of the absolute temperature; +89 K with its sign) in 11 lowest reported temperatures of growth, most of all on the nitrides, against 79 K for guessing their median. In 11 temperatures of decomposition, many only bounds and none on Cu or Ni, it was off by 264 K (51%; +264 K), or 135 K (26%; +84 K) with graphite, against 66 K. Those figures count as 650 °C the 2 that didn't grow below that, and the 7 that didn't decompose (1 with graphite)."], "members": [{"member": "Ni(CH2CHCH2)2", "note": "With shared crowding, 448 K. The precursor's carbon has no sink in the model's main runs, so any that stays shuts the face, and limits the growth by assumption. A lack of deposition by the precursor alone, or a window's upper end, is therefore no sign that it's stable. In the other limit, if its carbon can also become graphite with no barrier, which may be too easy, the precursor alone first goes on depositing at 150 °C in rev-vdW-DF2. Only bare C atoms and chains become graphite, so any other fragments can jam the face, and delay that by over 100 K.", "rev-vdW-DF2": 423.0, "r²SCAN+rVV10": 423.0, "optB88-vdW": 423.0, "RPBE": 848.0}, {"member": "Ni(CH2CHCH2)Cp", "note": "No temperature can be given in RPBE. With shared crowding, 598 K. The precursor's carbon has no sink in the model's main runs, so any that stays shuts the face, and limits the growth by assumption. A lack of deposition by the precursor alone, or a window's upper end, is therefore no sign that it's stable. In the other limit, if its carbon can also become graphite with no barrier, which may be too easy, the precursor alone first goes on depositing at 300 °C in rev-vdW-DF2. Only bare C atoms and chains become graphite, so any other fragments can jam the face, and delay that by over 100 K.", "rev-vdW-DF2": 573.0, "r²SCAN+rVV10": 523.0, "optB88-vdW": 573.0}, {"member": "Ni(CO)4", "note": "Perhaps lower in RPBE. With no Hubbard U, rev-vdW-DF2 forms NiO from its elements with a static energy of -1.50 eV, 40% less in size than r²SCAN+rVV10's -2.51, so it may miss an oxide. The precursor's carbon has no sink in the model's main runs, so any that stays shuts the face, and limits the growth by assumption. A lack of deposition by the precursor alone, or a window's upper end, is therefore no sign that it's stable. In the other limit, if its carbon can also become graphite with no barrier, which may be too easy, the precursor alone first goes on depositing at 75 °C in rev-vdW-DF2. Only bare C atoms and chains become graphite, so any other fragments can jam the face, and delay that by over 100 K. Near or below the simulated amounts of O*, DFT's layers rebuild the face or react, so their saturation is unsure, and a real face may go on reacting.", "rev-vdW-DF2": 348.0, "r²SCAN+rVV10": 348.0, "optB88-vdW": 348.0, "RPBE": 323.0}, {"member": "Ni(EtCp)2", "note": "No temperature can be given in RPBE. The precursor's carbon has no sink in the model's main runs, so any that stays shuts the face, and limits the growth by assumption. A lack of deposition by the precursor alone, or a window's upper end, is therefore no sign that it's stable. In the other limit, if its carbon can also become graphite with no barrier, which may be too easy, the precursor alone first goes on depositing at 350 °C in rev-vdW-DF2. Only bare C atoms and chains become graphite, so any other fragments can jam the face, and delay that by over 100 K.", "rev-vdW-DF2": 623.0, "r²SCAN+rVV10": 598.0, "optB88-vdW": 623.0}, {"member": "Ni(Me-amd)2", "note": "No temperature can be given in RPBE. The precursor's carbon has no sink in the model's main runs, so any that stays shuts the face, and limits the growth by assumption. A lack of deposition by the precursor alone, or a window's upper end, is therefore no sign that it's stable. In the other limit, if its carbon can also become graphite with no barrier, which may be too easy, the precursor alone first goes on depositing at 300 °C in rev-vdW-DF2. Only bare C atoms and chains become graphite, so any other fragments can jam the face, and delay that by over 100 K. Near or below the simulated amounts of CN*, DFT's layers rebuild the face or react, so their saturation is unsure, and a real face may go on reacting.", "rev-vdW-DF2": 573.0, "r²SCAN+rVV10": 573.0, "optB88-vdW": 573.0}, {"member": "Ni(acac)2", "note": "No temperature can be given in RPBE. With no Hubbard U, rev-vdW-DF2 forms NiO from its elements with a static energy of -1.50 eV, 40% less in size than r²SCAN+rVV10's -2.51, so it may miss an oxide. The precursor's carbon has no sink in the model's main runs, so any that stays shuts the face, and limits the growth by assumption. A lack of deposition by the precursor alone, or a window's upper end, is therefore no sign that it's stable. In the other limit, if its carbon can also become graphite with no barrier, which may be too easy, the precursor alone first goes on depositing at 225 °C in rev-vdW-DF2. Only bare C atoms and chains become graphite, so any other fragments can jam the face, and delay that by over 100 K. Near or below the simulated amounts of O*, DFT's layers rebuild the face or react, so their saturation is unsure, and a real face may go on reacting.", "rev-vdW-DF2": 498.0, "r²SCAN+rVV10": 473.0, "optB88-vdW": 473.0}, {"member": "Ni(dmap)2", "note": "No temperature can be given in RPBE. With shared crowding, 448 K. With no Hubbard U, rev-vdW-DF2 forms NiO from its elements with a static energy of -1.50 eV, 40% less in size than r²SCAN+rVV10's -2.51, so it may miss an oxide. The precursor's carbon has no sink in the model's main runs, so any that stays shuts the face, and limits the growth by assumption. A lack of deposition by the precursor alone, or a window's upper end, is therefore no sign that it's stable. In the other limit, if its carbon can also become graphite with no barrier, which may be too easy, the precursor alone first goes on depositing at 150 °C in rev-vdW-DF2. Only bare C atoms and chains become graphite, so any other fragments can jam the face, and delay that by over 100 K. Near or below the simulated amounts of O*, DFT's layers rebuild the face or react, so their saturation is unsure, and a real face may go on reacting.", "rev-vdW-DF2": 423.0, "r²SCAN+rVV10": 448.0, "optB88-vdW": 423.0}, {"member": "Ni(iPr-dad)2", "note": "No temperature can be given in RPBE. With shared crowding, 498 K. The precursor's carbon has no sink in the model's main runs, so any that stays shuts the face, and limits the growth by assumption. A lack of deposition by the precursor alone, or a window's upper end, is therefore no sign that it's stable. In the other limit, if its carbon can also become graphite with no barrier, which may be too easy, the precursor alone first goes on depositing at 200 °C in rev-vdW-DF2. Only bare C atoms and chains become graphite, so any other fragments can jam the face, and delay that by over 100 K.", "rev-vdW-DF2": 473.0, "r²SCAN+rVV10": 498.0, "optB88-vdW": 498.0}, {"member": "Ni(tmeda)Cl2", "note": "With shared crowding, 798 K. The precursor's carbon has no sink in the model's main runs, so any that stays shuts the face, and limits the growth by assumption. A lack of deposition by the precursor alone, or a window's upper end, is therefore no sign that it's stable. In the other limit, if its carbon can also become graphite with no barrier, which may be too easy, the precursor alone first goes on depositing at 500 °C in rev-vdW-DF2. Only bare C atoms and chains become graphite, so any other fragments can jam the face, and delay that by over 100 K. Each functional takes free Ni(tmeda)Cl2 at its own lowest spin, with 0 unpaired electrons in rev-vdW-DF2, but 2 in r²SCAN+rVV10 and 2 in RPBE. On the face they all began from rev-vdW-DF2's spin, so one that favours another may bind it too weakly, by up to several tenths of an eV.", "rev-vdW-DF2": 773.0, "r²SCAN+rVV10": 898.0, "optB88-vdW": 773.0, "RPBE": 598.0}, {"member": "NiCp(NO)", "note": "With shared crowding, 598 K. With no Hubbard U, rev-vdW-DF2 forms NiO from its elements with a static energy of -1.50 eV, 40% less in size than r²SCAN+rVV10's -2.51, so it may miss an oxide. The precursor's carbon has no sink in the model's main runs, so any that stays shuts the face, and limits the growth by assumption. A lack of deposition by the precursor alone, or a window's upper end, is therefore no sign that it's stable. In the other limit, if its carbon can also become graphite with no barrier, which may be too easy, the precursor alone first goes on depositing at 300 °C in rev-vdW-DF2. Only bare C atoms and chains become graphite, so any other fragments can jam the face, and delay that by over 100 K. Near or below the simulated amounts of O*, DFT's layers rebuild the face or react, so their saturation is unsure, and a real face may go on reacting.", "rev-vdW-DF2": 573.0, "r²SCAN+rVV10": 548.0, "optB88-vdW": 598.0, "RPBE": 573.0}, {"member": "NiCp2", "note": "No temperature can be given in RPBE. With shared crowding, 573 K. The precursor's carbon has no sink in the model's main runs, so any that stays shuts the face, and limits the growth by assumption. A lack of deposition by the precursor alone, or a window's upper end, is therefore no sign that it's stable. In the other limit, if its carbon can also become graphite with no barrier, which may be too easy, the precursor alone first goes on depositing at 275 °C in rev-vdW-DF2. Only bare C atoms and chains become graphite, so any other fragments can jam the face, and delay that by over 100 K.", "rev-vdW-DF2": 548.0, "r²SCAN+rVV10": 523.0, "optB88-vdW": 548.0}], "agreement": {"all methods but RPBE": {"on_each_member's_sign": {"agree": 11, "disagree": 0}, "on_each_pair's_order": {"agree": 42, "disagree": 0, "too_close_to_tell": 13}}, "all methods": {"on_each_member's_sign": {"agree": 11, "disagree": 0}, "on_each_pair's_order": {"agree": 39, "disagree": 2, "too_close_to_tell": 14}}, "r²SCAN+rVV10 against rev-vdW-DF2": {"on_each_member's_sign": {"agree": 11, "disagree": 0}, "on_each_pair's_order": {"agree": 43, "disagree": 0, "too_close_to_tell": 12}, "mean_difference": 2.27, "mean_absolute_difference_as_percent_of_the_mean_size": 5.6, "mean_absolute_difference_in_changes_between_members_as_percent_of_their_mean_size": 35.6}, "optB88-vdW against rev-vdW-DF2": {"on_each_member's_sign": {"agree": 11, "disagree": 0}, "on_each_pair's_order": {"agree": 46, "disagree": 0, "too_close_to_tell": 9}, "mean_difference": 2.27, "mean_absolute_difference_as_percent_of_the_mean_size": 1.3, "mean_absolute_difference_in_changes_between_members_as_percent_of_their_mean_size": 9.6}, "RPBE against rev-vdW-DF2": {"on_each_member's_sign": {"agree": 4, "disagree": 0}, "on_each_pair's_order": {"agree": 3, "disagree": 2, "too_close_to_tell": 1}, "mean_difference": 56.2, "mean_absolute_difference_as_percent_of_the_mean_size": 29.5, "mean_absolute_difference_in_changes_between_members_as_percent_of_their_mean_size": 128.1}}}, {"quantity": "the width of the film's window of self-limited growth up to 400 °C, in K (25 for each temperature in it)", "methods_and_checks": ["Our own mean-field simulations of thermal ALD on one face of the film, every 25 °C from 50 to 650 °C, with rate constants from plane-wave DFT: rev-vdW-DF2's structures and vibrations, and each functional's single points. Doses are 10 Pa of the precursor for 2 s and 100 Pa of each co-reactant for 10 s. optB88-vdW is close kin to rev-vdW-DF2, and RPBE has no dispersion, which can give a molecule a false barrier to landing. The model has only the film's own surface and buries free carbon only where a quantity says so, so it can miss the decomposition that ends a real window. It assumes that by-products never return, so that an uphill cycle can run, that a dose of Si or B limits itself, and that just one layer of a compound film can react in a cycle, and mixes freely. It also assumes that H and a co-reactant's own species don't crowd the precursor's, though in DFT's layers they do. Many windows rest on that, so a note gives rev-vdW-DF2's value with shared crowding where it differs. Each cycle has its own list of steps, whose choice can change a carbon-bearing precursor's growth hundreds of times, and decide whether there is any. A full layer can jam, since a step's products need their whole size in it, which can give a false lack of growth. Growth can be very sensitive to those sizes: making one residue 7% smaller cut one cycle's a hundredfold, and giving fragments that differ only in H their own sizes, in place of one, moved some onsets by over 200 K, in several functionals alike. Growth counts as the film's where it's near its composition, the precursor doesn't go on depositing with its residues, and no one foreign solid stays favoured, with over one atom a nm² of its foreign elements on the face, through all the doses (in unlimited growth, the precursor's) of the last cycle, or of most of the last ones where they swing. One usually is after some dose, so a real film may be impure. Growth doesn't count as self-limited where a longer dose of the precursor, or of a co-reactant with Al or Zn, was found to raise the deposit steeply, to several layers. All four functionals put every checked deposition from a halide, a carbonyl or RuO4 too far uphill, by about half of its enthalpy's mean size, so a lack of growth, or etching, may be false even where they agree. This model missed our pass mark against published processes (70% of each outcome right, and temperatures within 50 K, better than guessing their median and 75% in order). So did an earlier version, whose cases guided its changes. It ran at its own doses, on flat faces, and is fitted to no case, but wasn't built blind to any. Growth counted, self-limited or not, at any temperature that the paper tried, unless one foreign solid stayed favoured. The figures are rev-vdW-DF2's. Its new cases are too few for a pass. Of 6 processes that grew the metal, it grew it in 3, but all of those are just old cases with one more dose. In 6 that grew an oxide or a nitride, it grew no metal, but nothing else either. For 7 precursors, its temperatures of decomposition were a mean 219 K from the published ones (42% of the absolute temperature; +162 K with its sign), or 120 K (23%; +40 K) if their carbon can become graphite, against 85 K for guessing their median. Many of the published ones are only upper bounds, and one is disputed. On the old cases, which are no test of the changes, it grew the metal in 19 of the 24 that did (RPBE in 4, and rev-vdW-DF2 in 2 if every adsorbate crowds every other), and wrongly in 3 of the 11 that didn't. It was off by 78 K (16%; +58 K) in 18 lowest reported temperatures of growth, against 47 K for guessing, and by 267 K (50%; +255 K) in 8 of decomposition, or 126 K (24%; +37 K) with graphite, against 86 K. Temperatures outside 50 to 650 °C count as those ends, and without graphite 9 of the 15 precursors didn't decompose below 650 °C. Most of the processes that grew the metal burn the ligands of Ru, Rh or Ir, and none confirms the model's growth from a chloride, or of a silicide or an aluminide. The model also missed our pass mark on published processes for Co, Cu, Ni, Pt, W and four nitrides, with no silicide or aluminide among them. They were listed beforehand, but the model was then changed after runs on closely related cycles, and a few weren't calculated. In rev-vdW-DF2 it grew the metal in 13 of 15 that did (7 if every adsorbate crowds every other, and 4 in RPBE), though two of those were only a Cu precursor's own decomposition. The count stayed at 13 until more of nitrogen's steps were added, which made it 14, but that came after these results had been seen, so the gain is no test. It grew the metal in just 2 of 12 more that had been set aside as poorer tests. It grew a conducting nitride in 2 of 10 that did, and only from 450 °C. Of 28 that gave an oxide, another nitride or nothing, it wrongly grew the conductor in 11 (4 with that crowding), and nothing in 14. With O₂ or O₃ as the only co-reactant, all 12 processes of Co, Cu, Ni and W really gave oxides, but it gave the metal in 7. It was off by a mean 122 K (23% of the absolute temperature; +89 K with its sign) in 11 lowest reported temperatures of growth, most of all on the nitrides, against 79 K for guessing their median. In 11 temperatures of decomposition, many only bounds and none on Cu or Ni, it was off by 264 K (51%; +264 K), or 135 K (26%; +84 K) with graphite, against 66 K. Those figures count as 650 °C the 2 that didn't grow below that, and the 7 that didn't decompose (1 with graphite)."], "members": [{"member": "Ni(CH2CHCH2)2", "note": "With shared crowding, 0 K. The precursor's own deposition leaves 0 K of rev-vdW-DF2's window if its carbon can also become graphite with no barrier. At 200 °C rev-vdW-DF2 favours solid C after Ni(CH2CHCH2)2, by 1.19 eV an atom; and NiO after O3, by 0.50 eV an atom. The model keeps such atoms on top, for another dose to remove, so a real film may be less pure, or that solid. With O2 or O3 alone, all 12 checked published processes of Co, Cu, Ni and W gave oxides, which can't grow in these cycles, so the growth of metallic Ni is probably false. With no Hubbard U, rev-vdW-DF2 forms NiO from its elements with a static energy of -1.50 eV, 40% less in size than r²SCAN+rVV10's -2.51, so it may miss an oxide. The precursor's carbon has no sink in the model's main runs, so any that stays shuts the face, and limits the growth by assumption. A lack of deposition by the precursor alone, or a window's upper end, is therefore no sign that it's stable. In the other limit, if its carbon can also become graphite with no barrier, which may be too easy, the precursor alone first goes on depositing at 150 °C in rev-vdW-DF2. Only bare C atoms and chains become graphite, so any other fragments can jam the face, and delay that by over 100 K. NiO leaves as fast as its vapour pressure in the model allows at 550 to 650 °C in RPBE. That rate is an upper bound, and the pressure can be several powers of ten off, so any etching, onset or end of growth there is unsure. Near or below the simulated amounts of O*, DFT's layers rebuild the face or react, so their saturation is unsure, and a real face may go on reacting.", "rev-vdW-DF2": 125.0, "r²SCAN+rVV10": 100.0, "optB88-vdW": 75.0, "RPBE": 0.0}, {"member": "Ni(CH2CHCH2)Cp", "note": "With shared crowding, 0 K. The precursor's own deposition leaves 75 K of rev-vdW-DF2's window if its carbon can also become graphite with no barrier. At 325 °C rev-vdW-DF2 favours solid C after Ni(CH2CHCH2)Cp, by 0.93 eV an atom; and NiO after O3, by 0.43 eV an atom. The model keeps such atoms on top, for another dose to remove, so a real film may be less pure, or that solid. With O2 or O3 alone, all 12 checked published processes of Co, Cu, Ni and W gave oxides, which can't grow in these cycles, so the growth of metallic Ni is probably false. With no Hubbard U, rev-vdW-DF2 forms NiO from its elements with a static energy of -1.50 eV, 40% less in size than r²SCAN+rVV10's -2.51, so it may miss an oxide. The precursor's carbon has no sink in the model's main runs, so any that stays shuts the face, and limits the growth by assumption. A lack of deposition by the precursor alone, or a window's upper end, is therefore no sign that it's stable. In the other limit, if its carbon can also become graphite with no barrier, which may be too easy, the precursor alone first goes on depositing at 300 °C in rev-vdW-DF2. Only bare C atoms and chains become graphite, so any other fragments can jam the face, and delay that by over 100 K. NiO leaves as fast as its vapour pressure in the model allows at 550 to 650 °C in RPBE. That rate is an upper bound, and the pressure can be several powers of ten off, so any etching, onset or end of growth there is unsure. Near or below the simulated amounts of O*, DFT's layers rebuild the face or react, so their saturation is unsure, and a real face may go on reacting.", "rev-vdW-DF2": 200.0, "r²SCAN+rVV10": 175.0, "optB88-vdW": 175.0, "RPBE": 0.0}, {"member": "Ni(CO)4", "note": "With shared crowding, 0 K. At 75 °C rev-vdW-DF2 favours solid NiO after O3, by 0.57 eV an atom. The model keeps such atoms on top, for another dose to remove, so a real film may be less pure, or that solid. With O2 or O3 alone, all 12 checked published processes of Co, Cu, Ni and W gave oxides, which can't grow in these cycles, so the growth of metallic Ni is probably false. With no Hubbard U, rev-vdW-DF2 forms NiO from its elements with a static energy of -1.50 eV, 40% less in size than r²SCAN+rVV10's -2.51, so it may miss an oxide. The precursor's carbon has no sink in the model's main runs, so any that stays shuts the face, and limits the growth by assumption. A lack of deposition by the precursor alone, or a window's upper end, is therefore no sign that it's stable. In the other limit, if its carbon can also become graphite with no barrier, which may be too easy, the precursor alone first goes on depositing at 75 °C in rev-vdW-DF2. Only bare C atoms and chains become graphite, so any other fragments can jam the face, and delay that by over 100 K. NiO leaves as fast as its vapour pressure in the model allows at 550 to 650 °C in RPBE. That rate is an upper bound, and the pressure can be several powers of ten off, so any etching, onset or end of growth there is unsure. Near or below the simulated amounts of O*, DFT's layers rebuild the face or react, so their saturation is unsure, and a real face may go on reacting.", "RPBE": 0.0}, {"member": "Ni(EtCp)2", "note": "With shared crowding, 0 K. The precursor's own deposition leaves 175 K of rev-vdW-DF2's window if its carbon can also become graphite with no barrier. At 300 °C rev-vdW-DF2 favours solid C after Ni(EtCp)2, by 0.93 eV an atom; and NiO after O3, by 0.45 eV an atom. The model keeps such atoms on top, for another dose to remove, so a real film may be less pure, or that solid. With O2 or O3 alone, all 12 checked published processes of Co, Cu, Ni and W gave oxides, which can't grow in these cycles, so the growth of metallic Ni is probably false. With no Hubbard U, rev-vdW-DF2 forms NiO from its elements with a static energy of -1.50 eV, 40% less in size than r²SCAN+rVV10's -2.51, so it may miss an oxide. The precursor's carbon has no sink in the model's main runs, so any that stays shuts the face, and limits the growth by assumption. A lack of deposition by the precursor alone, or a window's upper end, is therefore no sign that it's stable. In the other limit, if its carbon can also become graphite with no barrier, which may be too easy, the precursor alone first goes on depositing at 350 °C in rev-vdW-DF2. Only bare C atoms and chains become graphite, so any other fragments can jam the face, and delay that by over 100 K. NiO leaves as fast as its vapour pressure in the model allows at 550 to 650 °C in RPBE. That rate is an upper bound, and the pressure can be several powers of ten off, so any etching, onset or end of growth there is unsure. Near or below the simulated amounts of O*, DFT's layers rebuild the face or react, so their saturation is unsure, and a real face may go on reacting.", "rev-vdW-DF2": 250.0, "r²SCAN+rVV10": 200.0, "optB88-vdW": 250.0, "RPBE": 0.0}, {"member": "Ni(Me-amd)2", "note": "With shared crowding, 0 K. The precursor's own deposition leaves 175 K of rev-vdW-DF2's window if its carbon can also become graphite with no barrier. At 275 °C rev-vdW-DF2 favours solid C after Ni(Me-amd)2, by 1.01 eV an atom; and NiO after O3, by 0.46 eV an atom. The model keeps such atoms on top, for another dose to remove, so a real film may be less pure, or that solid. With O2 or O3 alone, all 12 checked published processes of Co, Cu, Ni and W gave oxides, which can't grow in these cycles, so the growth of metallic Ni is probably false. With no Hubbard U, rev-vdW-DF2 forms NiO from its elements with a static energy of -1.50 eV, 40% less in size than r²SCAN+rVV10's -2.51, so it may miss an oxide. The precursor's carbon has no sink in the model's main runs, so any that stays shuts the face, and limits the growth by assumption. A lack of deposition by the precursor alone, or a window's upper end, is therefore no sign that it's stable. In the other limit, if its carbon can also become graphite with no barrier, which may be too easy, the precursor alone first goes on depositing at 300 °C in rev-vdW-DF2. Only bare C atoms and chains become graphite, so any other fragments can jam the face, and delay that by over 100 K. NiO leaves as fast as its vapour pressure in the model allows at 550 to 650 °C in RPBE. That rate is an upper bound, and the pressure can be several powers of ten off, so any etching, onset or end of growth there is unsure. Near or below the simulated amounts of CN* and O*, DFT's layers rebuild the face or react, so their saturation is unsure, and a real face may go on reacting.", "rev-vdW-DF2": 275.0, "r²SCAN+rVV10": 125.0, "optB88-vdW": 250.0, "RPBE": 0.0}, {"member": "Ni(acac)2", "note": "With shared crowding, 0 K. The precursor's own deposition leaves 50 K of rev-vdW-DF2's window if its carbon can also become graphite with no barrier. At 300 °C rev-vdW-DF2 favours solid C after Ni(acac)2, by 0.96 eV an atom; and NiO after O3, by 0.45 eV an atom. The model keeps such atoms on top, for another dose to remove, so a real film may be less pure, or that solid. With O2 or O3 alone, all 12 checked published processes of Co, Cu, Ni and W gave oxides, which can't grow in these cycles, so the growth of metallic Ni is probably false. With no Hubbard U, rev-vdW-DF2 forms NiO from its elements with a static energy of -1.50 eV, 40% less in size than r²SCAN+rVV10's -2.51, so it may miss an oxide. The precursor's carbon has no sink in the model's main runs, so any that stays shuts the face, and limits the growth by assumption. A lack of deposition by the precursor alone, or a window's upper end, is therefore no sign that it's stable. In the other limit, if its carbon can also become graphite with no barrier, which may be too easy, the precursor alone first goes on depositing at 225 °C in rev-vdW-DF2. Only bare C atoms and chains become graphite, so any other fragments can jam the face, and delay that by over 100 K. NiO leaves as fast as its vapour pressure in the model allows at 550 to 650 °C in RPBE. That rate is an upper bound, and the pressure can be several powers of ten off, so any etching, onset or end of growth there is unsure. Near or below the simulated amounts of O*, DFT's layers rebuild the face or react, so their saturation is unsure, and a real face may go on reacting.", "rev-vdW-DF2": 250.0, "r²SCAN+rVV10": 225.0, "optB88-vdW": 250.0, "RPBE": 0.0}, {"member": "Ni(dmap)2", "note": "With O2 or O3 alone, all 12 checked published processes of Co, Cu, Ni and W gave oxides, which can't grow in these cycles, so the growth of metallic Ni is probably false. With no Hubbard U, rev-vdW-DF2 forms NiO from its elements with a static energy of -1.50 eV, 40% less in size than r²SCAN+rVV10's -2.51, so it may miss an oxide. The precursor's carbon has no sink in the model's main runs, so any that stays shuts the face, and limits the growth by assumption. A lack of deposition by the precursor alone, or a window's upper end, is therefore no sign that it's stable. In the other limit, if its carbon can also become graphite with no barrier, which may be too easy, the precursor alone first goes on depositing at 150 °C in rev-vdW-DF2. Only bare C atoms and chains become graphite, so any other fragments can jam the face, and delay that by over 100 K. NiO leaves as fast as its vapour pressure in the model allows at 550 to 650 °C in RPBE. That rate is an upper bound, and the pressure can be several powers of ten off, so any etching, onset or end of growth there is unsure. Near or below the simulated amounts of O*, DFT's layers rebuild the face or react, so their saturation is unsure, and a real face may go on reacting.", "rev-vdW-DF2": 0.0, "r²SCAN+rVV10": 200.0, "optB88-vdW": 0.0, "RPBE": 0.0}, {"member": "Ni(iPr-dad)2", "note": "With shared crowding, 0 K. The precursor's own deposition leaves 0 K of rev-vdW-DF2's window if its carbon can also become graphite with no barrier. At 325 °C rev-vdW-DF2 favours solid C after Ni(iPr-dad)2, by 0.90 eV an atom; and NiO after O3, by 0.43 eV an atom. The model keeps such atoms on top, for another dose to remove, so a real film may be less pure, or that solid. With O2 or O3 alone, all 12 checked published processes of Co, Cu, Ni and W gave oxides, which can't grow in these cycles, so the growth of metallic Ni is probably false. With no Hubbard U, rev-vdW-DF2 forms NiO from its elements with a static energy of -1.50 eV, 40% less in size than r²SCAN+rVV10's -2.51, so it may miss an oxide. The precursor's carbon has no sink in the model's main runs, so any that stays shuts the face, and limits the growth by assumption. A lack of deposition by the precursor alone, or a window's upper end, is therefore no sign that it's stable. In the other limit, if its carbon can also become graphite with no barrier, which may be too easy, the precursor alone first goes on depositing at 200 °C in rev-vdW-DF2. Only bare C atoms and chains become graphite, so any other fragments can jam the face, and delay that by over 100 K. NiO leaves as fast as its vapour pressure in the model allows at 550 to 650 °C in RPBE. That rate is an upper bound, and the pressure can be several powers of ten off, so any etching, onset or end of growth there is unsure. Near or below the simulated amounts of O*, DFT's layers rebuild the face or react, so their saturation is unsure, and a real face may go on reacting.", "rev-vdW-DF2": 175.0, "r²SCAN+rVV10": 175.0, "optB88-vdW": 175.0, "RPBE": 0.0}, {"member": "Ni(tmeda)Cl2", "note": "With O2 or O3 alone, all 12 checked published processes of Co, Cu, Ni and W gave oxides, which can't grow in these cycles, so the growth of metallic Ni is probably false. With no Hubbard U, rev-vdW-DF2 forms NiO from its elements with a static energy of -1.50 eV, 40% less in size than r²SCAN+rVV10's -2.51, so it may miss an oxide. The precursor's carbon has no sink in the model's main runs, so any that stays shuts the face, and limits the growth by assumption. A lack of deposition by the precursor alone, or a window's upper end, is therefore no sign that it's stable. In the other limit, if its carbon can also become graphite with no barrier, which may be too easy, the precursor alone first goes on depositing at 500 °C in rev-vdW-DF2. Only bare C atoms and chains become graphite, so any other fragments can jam the face, and delay that by over 100 K. NiO leaves as fast as its vapour pressure in the model allows at 550 to 650 °C in RPBE. That rate is an upper bound, and the pressure can be several powers of ten off, so any etching, onset or end of growth there is unsure. Each functional takes free Ni(tmeda)Cl2 at its own lowest spin, with 0 unpaired electrons in rev-vdW-DF2, but 2 in r²SCAN+rVV10 and 2 in RPBE. On the face they all began from rev-vdW-DF2's spin, so one that favours another may bind it too weakly, by up to several tenths of an eV.", "rev-vdW-DF2": 0.0, "r²SCAN+rVV10": 0.0, "optB88-vdW": 0.0, "RPBE": 0.0}, {"member": "NiCp(NO)", "note": "With shared crowding, 25 K. The precursor's own deposition leaves 50 K of rev-vdW-DF2's window if its carbon can also become graphite with no barrier. At 325 °C rev-vdW-DF2 favours solid C after NiCp(NO), by 1.05 eV an atom; and NiO after O3, by 0.43 eV an atom. The model keeps such atoms on top, for another dose to remove, so a real film may be less pure, or that solid. With O2 or O3 alone, all 12 checked published processes of Co, Cu, Ni and W gave oxides, which can't grow in these cycles, so the growth of metallic Ni is probably false. With no Hubbard U, rev-vdW-DF2 forms NiO from its elements with a static energy of -1.50 eV, 40% less in size than r²SCAN+rVV10's -2.51, so it may miss an oxide. The precursor's carbon has no sink in the model's main runs, so any that stays shuts the face, and limits the growth by assumption. A lack of deposition by the precursor alone, or a window's upper end, is therefore no sign that it's stable. In the other limit, if its carbon can also become graphite with no barrier, which may be too easy, the precursor alone first goes on depositing at 300 °C in rev-vdW-DF2. Only bare C atoms and chains become graphite, so any other fragments can jam the face, and delay that by over 100 K. NiO leaves as fast as its vapour pressure in the model allows at 550 to 650 °C in RPBE. That rate is an upper bound, and the pressure can be several powers of ten off, so any etching, onset or end of growth there is unsure. Near or below the simulated amounts of O*, DFT's layers rebuild the face or react, so their saturation is unsure, and a real face may go on reacting.", "rev-vdW-DF2": 175.0, "optB88-vdW": 150.0, "RPBE": 175.0}, {"member": "NiCp2", "note": "With shared crowding, 25 K. The precursor's own deposition leaves 75 K of rev-vdW-DF2's window if its carbon can also become graphite with no barrier. At 300 °C rev-vdW-DF2 favours solid C after NiCp2, by 0.99 eV an atom; and NiO after O3, by 0.45 eV an atom. The model keeps such atoms on top, for another dose to remove, so a real film may be less pure, or that solid. With O2 or O3 alone, all 12 checked published processes of Co, Cu, Ni and W gave oxides, which can't grow in these cycles, so the growth of metallic Ni is probably false. With no Hubbard U, rev-vdW-DF2 forms NiO from its elements with a static energy of -1.50 eV, 40% less in size than r²SCAN+rVV10's -2.51, so it may miss an oxide. The precursor's carbon has no sink in the model's main runs, so any that stays shuts the face, and limits the growth by assumption. A lack of deposition by the precursor alone, or a window's upper end, is therefore no sign that it's stable. In the other limit, if its carbon can also become graphite with no barrier, which may be too easy, the precursor alone first goes on depositing at 275 °C in rev-vdW-DF2. Only bare C atoms and chains become graphite, so any other fragments can jam the face, and delay that by over 100 K. NiO leaves as fast as its vapour pressure in the model allows at 550 to 650 °C in RPBE. That rate is an upper bound, and the pressure can be several powers of ten off, so any etching, onset or end of growth there is unsure. Near or below the simulated amounts of O*, DFT's layers rebuild the face or react, so their saturation is unsure, and a real face may go on reacting.", "rev-vdW-DF2": 225.0, "r²SCAN+rVV10": 150.0, "optB88-vdW": 175.0, "RPBE": 0.0}]}]}